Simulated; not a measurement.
{"material": "Fd-3m LiGa(100) on Pnma Sr₃GeO(010)", "family": "metals on semiconductors and insulators", "design": {"substrate": "Sr3GeO", "film": "LiGa", "fit": 1}, "method": "One abrupt interface between two stoichiometric slabs in vacuum, at 0 K, with the film strained to the substrate. Indices are on the axes of each space group's standard setting. Each crystal was relaxed beforehand in r²SCAN+rVV10 in VASP. The learned potential PET-MAD ranked its faces and endings, and with D3 chose the arrangement, and but for magnetic metals and some other magnets set the film's thinning and inner displacements and each slab's far face, which DFT holds as they are. r²SCAN+rVV10 in our DFT code (PAW, 480 eV, dipole correction) relaxed up to 6 Å on each side of the interface, and the same atoms of each slab alone, for up to three pairs of endings. The values are those of the pair with the highest work of separation less the cost of its two cuts, which is the potential's less what the bare slabs gain in DFT. Band edges are those of the unstrained bulk crystals in HSE06, plus any spin–orbit shift from r²SCAN in VASP, lined up by the atoms' potentials in each slab's middle, and followed to the interface along any field there.", "check_against_measurements": {"summary": "The barriers were compared with published measurements on 249 pairs, whatever face was measured and with a pair's two barriers related by its measured gap, and were 0.45 eV off for electrons and 0.53 for holes (root mean square), with the largest misses on wide gaps. Their differences between two substrates under one metal beat predicting none, though for electrons only narrowly without the gaps of over 5 eV, but those between two metals on one substrate didn't: they were 0.44 eV off against 0.38, though 70% of those measured at 0.2 eV or more had the right sign. The works were compared with those of 62 pairs, mostly from liquid drops on ceramics or glass and then raised by 28% (the median by which the solid metals' calculated surface energies exceed their liquids' measured surface tensions), and were 0.76 J/m² too high on average, most of all on nitrides, SiC and diamond, and their differences were worse than predicting none (1.04 against 0.54 J/m²). The dipole is unchecked. Where two metals' barriers were calculated to differ by 0.65 eV or more, the measured difference was typically a third of that, so a ranking of metals is the calculation's, and may not hold in real contacts. The 25 electron barriers that were calculated at 0.6 eV or less, with 1.5 eV or more for holes, were 0.5 eV too low on average. About a fifth of the library was added after this comparison: most of its magnets, ordered alloys and semimetals, every crystal of over 24 atoms, and those with Pr, Nd or a noble gas. Eleven electron barriers with those metals, seven of them Cr's, were then 0.77 eV off, or 0.43 without Cr on BN, which was 2.2 eV too low. Three more were stopped unfinished.", "properties": {"electron barrier": {"bar": "missed, with an error in a change of substrate of 0.63 eV, against a bar of 0.40 and 1.31 for predicting no change", "least_change_taken_as_resolved": "0.65 eV"}, "hole barrier": {"bar": "missed, with an error in a change of substrate of 0.80 eV, against a bar of 0.40 and 1.71 for predicting no change", "least_change_taken_as_resolved": "0.8 eV"}}, "failed": {"a barrier's change between two metals on one substrate": "an error of 0.44 eV, against a bar of 0.40 and 0.38 for predicting no change", "work of separation": "an error in a change of 1.04 J/m², against a bar of 0.45 and 0.54 for predicting no change"}}, "known_limit": "Against measurements of liquid metals on crystals with a gap, this method's works of separation did worse than predicting no change. They are those of ideal, clean faces, and can be many times the measured ones, above all on diamond, SiC and nitrides.", "warnings": ["Nothing tests how far the two crystals would react in time, or whether this interface could be grown. Other faces, endings or oxygen contents can give very different values."], "caution": "Some of these results are doubtful; see the notes after them.", "substrate": {"formula": "Sr3GeO", "space_group": "Pnma", "lattice_lengths_A": [7.117, 10.069, 7.128], "face": "(010)", "cells_in_the_ending": 1, "outer_planes_before_relaxing": "Sr₂O, Sr₂Ge₂ at 2.5 Å (the cut goes through a plane of Sr₄O₂, and leaves it partly filled, with Sr₂O)", "on_the_relaxed_bare_face": "each element's outermost atom lies at a depth of 0.0 Å for Sr, 0.1 Å for O and 2.3 Å for Ge", "hse06_gap_eV": 0.66, "r2scan_rvv10_gap_without_spin_orbit_coupling_eV": 0.51, "spin_orbit_coupling_included": true, "bare_ionisation_energy_eV": 2.06, "bare_electron_affinity_eV": 1.4}, "film": {"formula": "LiGa", "space_group": "Fd-3m", "lattice_lengths_A": [6.139, 6.139, 6.139], "face": "(100)", "cells_in_the_ending": 1, "outer_planes_before_relaxing": "LiGa, LiGa at 1.5 Å", "on_the_relaxed_bare_face": "each element's outermost atom lies at a depth of 0.0 Å for Li and 0.4 Å for Ga", "note": "The lattice lengths are the unstrained crystal's, and the bare levels the strained film's.", "bare_work_function_eV": 3.76}, "fit": "5 cells of LiGa(100) on 2 of Sr₃GeO(010), with [01-3] along [10-1], in 101.5 Å² and 180 atoms; the film is strained by +3.9% and +3.7% in the plane and −3.2% along its normal", "values": {"electron_barrier_eV": 0.79, "hole_barrier_eV": -0.13, "work_of_separation_J_per_m2": 1.26, "shortest_distance_across_A": 1.81, "interface_dipole_eV": 1.56}, "standard_errors": {"electron_barrier_eV": 0.2, "hole_barrier_eV": 0.2, "interface_dipole_eV": 0.2}, "definitions": {"electron_barrier_eV": "The substrate's conduction edge less the Fermi level.", "hole_barrier_eV": "The Fermi level less the substrate's valence edge.", "work_of_separation_J_per_m2": "The energy to part the interface into two relaxed slabs, with the film still strained.", "shortest_distance_across_A": "The shortest distance between an atom of the substrate and one of the film.", "interface_dipole_eV": "How far joining raises the film's levels against the substrate's, from where a common vacuum level puts them.", "standard_errors": "Rough allowances for tied endings, a field in a slab, charge in r²SCAN's bands or a semimetal's gap on the k-mesh. They aren't statistical, and leave out the method's own error."}, "search": ["the learned potential PET-MAD, with D3's dispersion, relaxed 32 placings, and has a work of separation of 1.31 J/m² for this one", "Sr₃GeO ends, before relaxing and in one cell of its face, in Sr₂O, Sr₂Ge₂ at 2.5 Å (the cut goes through a plane of Sr₄O₂, and leaves it partly filled, with Sr₂O)", "LiGa ends, before relaxing and in one cell of its face, in LiGa, LiGa at 1.5 Å"], "other_endings": [], "bonding": "shortest distance across 1.81 Å (Li–O, the film's atom first); contacts within 1.17 times their covalent radii and 0.7 Å of both atoms' shortest: Li–O 3.0 per nm² at 1.81–2.02 Å, Ga–O 1.0 per nm² at 1.95 Å, Ga–Sr 6.9 per nm² at 3.11–3.64 Å, Li–Sr 4.9 per nm² at 3.22–3.75 Å", "structure": {"cell_A": [[7.117, 7.128, 0.0], [-7.117, 7.128, 0.0], [0.0, 0.0, 51.2]], "symbols": "O Sr Sr Sr Sr Ge Ge Sr Sr O O Sr Sr Sr Sr Ge Ge Sr Sr O O Sr Sr Sr Sr Ge Ge Sr Sr O O Sr Sr Sr Sr Ge Ge Sr Sr O O Sr Sr Sr Sr Ge Ge Sr Sr O O Sr Sr Sr Sr Ge Ge Sr Sr O O Sr Sr Sr Sr Ge Ge Sr Sr O O Sr Sr Sr Sr Ge Ge Sr Sr O O Sr Sr Sr Sr Ge Ge Sr Sr O O Sr Sr Sr Sr Ge Ge Sr Sr O Li Ga Li Ga Li Ga Li Ga Li Ga Li Ga Li Ga Li Ga Li Ga Li Ga Li Ga Li Ga Li Ga Li Ga Li Ga Li Ga Li Ga Li Ga Li Ga Li Ga Li Ga Li Ga Li Ga Li Ga Li Ga Li Ga Li Ga Li Ga Li Ga Li Ga Li Ga Li Ga Li Ga Li Ga Li Ga Li Ga Li Ga Li Ga Li Ga Li Ga", "substrate_atoms": 100, "positions_from_the_learned_potential_A": [[3.64, 3.91, 6.84], [2.04, 5.38, 7.08], [-1.61, 12.13, 7.03], [-0.1, 7.74, 9.14], [-3.65, 9.92, 8.86], [3.86, 6.9, 9.15], [0.24, 3.67, 9.19], [-1.58, 12.24, 11.29], [2.01, 5.51, 11.27], [0.03, 0.05, 11.61], [-3.54, 10.64, 11.68], [1.61, 2.0, 11.97], [-1.99, 8.71, 11.97], [0.04, 6.72, 14.16], [3.6, 3.97, 14.16], [-3.68, 7.16, 14.16], [-0.12, 10.67, 14.16], [-1.95, 8.74, 16.39], [1.61, 1.95, 16.39], [3.56, 3.56, 16.68], [0.0, 0.0, 16.68], [1.95, 5.52, 16.98], [-1.61, 12.3, 16.98], [-0.04, 7.53, 19.2], [-3.6, 10.29, 19.2], [3.68, 7.1, 19.2], [0.12, 3.59, 19.2], [-1.61, 12.3, 21.42], [1.95, 5.52, 21.42], [0.0, 0.0, 21.72], [3.56, 3.56, 21.72], [1.61, 1.95, 22.01], [-1.95, 8.74, 22.01], [0.04, 6.72, 24.23], [3.6, 3.97, 24.23], [-3.68, 7.16, 24.23], [-0.12, 10.67, 24.23], [-1.91, 8.73, 26.49], [1.55, 1.95, 26.43], [-3.55, 10.62, 26.73], [7.1, 7.11, 26.78], [1.93, 5.49, 27.07], [-1.64, 12.29, 27.09], [0.17, 7.71, 29.49], [-3.76, 9.92, 29.3], [3.57, 7.3, 28.98], [0.19, 3.41, 28.98], [-1.05, 10.62, 32.01], [3.09, 5.49, 31.37], [-3.29, 10.32, 31.56], [-3.48, 3.91, 6.84], [-5.08, 5.38, 7.08], [-1.61, 5.0, 7.03], [-0.1, 0.61, 9.14], [3.47, 9.92, 8.86], [-3.26, 6.9, 9.15], [0.24, 10.8, 9.19], [-1.58, 5.11, 11.29], [-5.11, 5.51, 11.27], [0.03, 7.18, 11.61], [3.58, 10.64, 11.68], [1.61, 9.12, 11.97], [5.13, 8.71, 11.97], [0.04, 13.85, 14.16], [-3.51, 3.97, 14.16], [3.44, 7.16, 14.16], [-0.12, 3.54, 14.16], [5.17, 8.74, 16.39], [1.61, 9.08, 16.39], [3.56, 10.69, 16.68], [-0.0, 7.13, 16.68], [-5.17, 5.52, 16.98], [-1.61, 5.17, 16.98], [-0.04, 0.41, 19.2], [3.51, 10.29, 19.2], [-3.44, 7.1, 19.2], [0.12, 10.72, 19.2], [-1.61, 5.17, 21.42], [-5.17, 5.52, 21.42], [-0.0, 7.13, 21.72], [3.56, 10.69, 21.72], [1.61, 9.08, 22.01], [5.17, 8.74, 22.01], [0.04, 13.85, 24.23], [-3.51, 3.97, 24.23], [3.44, 7.16, 24.23], [-0.12, 3.54, 24.23], [5.19, 8.77, 26.5], [1.64, 9.09, 26.46], [-3.55, 3.61, 26.72], [0.04, 7.16, 26.77], [-5.15, 5.59, 27.13], [-1.57, 5.21, 27.09], [-0.32, 0.34, 29.53], [3.44, 10.33, 29.25], [-3.16, 6.85, 29.39], [0.19, 10.89, 29.19], [-1.26, 4.73, 31.31], [-4.99, 5.32, 31.61], [-3.31, 3.48, 31.69], [-6.95, 7.01, 44.36], [4.44, 8.46, 44.02], [5.14, 6.31, 42.53], [-0.54, 2.03, 42.61], [4.45, 8.45, 41.02], [-6.95, 7.02, 41.04], [-0.53, 2.03, 39.55], [5.15, 6.31, 39.53], [-6.92, 6.98, 38.03], [4.47, 8.48, 38.07], [5.12, 6.33, 36.61], [-0.47, 1.96, 36.56], [4.61, 8.47, 35.07], [0.18, 13.98, 35.04], [4.19, 8.72, 31.69], [5.29, 6.52, 33.41], [3.01, 5.59, 44.36], [0.17, 7.03, 44.02], [0.87, 4.89, 42.53], [2.31, 7.73, 42.61], [0.18, 7.02, 41.02], [3.01, 5.59, 41.04], [2.31, 7.73, 39.55], [0.88, 4.88, 39.53], [2.71, 5.49, 37.77], [0.17, 7.04, 38.11], [1.44, 3.35, 35.36], [2.39, 7.81, 36.53], [0.4, 6.27, 35.74], [3.14, 5.56, 34.94], [2.33, 7.73, 33.81], [0.82, 5.32, 33.53], [1.59, 9.86, 44.36], [-1.25, 11.31, 44.02], [-0.55, 9.16, 42.53], [0.89, 12.01, 42.61], [-1.25, 11.3, 41.02], [1.59, 9.87, 41.04], [0.89, 12.01, 39.55], [-0.54, 9.16, 39.53], [1.56, 9.85, 38.03], [-1.25, 11.24, 38.05], [-0.46, 8.96, 36.29], [0.8, 11.91, 36.6], [-1.28, 11.45, 35.06], [1.55, 9.96, 34.83], [-4.44, 5.53, 35.1], [-0.27, 7.97, 33.46], [-2.68, 8.44, 44.36], [1.59, 2.75, 44.02], [-4.82, 7.74, 42.53], [-3.38, 10.58, 42.61], [1.6, 2.75, 41.02], [-2.68, 8.44, 41.04], [-3.38, 10.59, 39.55], [-4.81, 7.73, 39.53], [-2.63, 8.49, 38.02], [1.61, 2.78, 38.05], [-4.84, 7.86, 36.49], [-3.29, 10.57, 36.5], [-0.21, 1.85, 33.44], [-2.71, 8.52, 34.94], [2.73, 3.05, 32.99], [-4.92, 7.75, 33.75], [-1.26, 4.16, 44.36], [-4.1, 5.61, 44.02], [-3.4, 3.46, 42.53], [-1.96, 6.31, 42.61], [-4.09, 5.6, 41.02], [-1.26, 4.17, 41.04], [-1.96, 6.31, 39.55], [-3.39, 3.46, 39.53], [-0.94, 4.26, 37.79], [-4.15, 5.6, 38.06], [-3.37, 3.48, 36.61], [-2.1, 6.32, 36.57], [-2.23, 6.28, 33.93], [-1.16, 4.12, 34.98], [-3.1, 8.3, 31.8], [-3.31, 3.48, 33.65]], "relaxed_positions_A": [[3.64, 3.91, 6.84], [2.04, 5.38, 7.08], [-1.61, 12.13, 7.03], [-0.1, 7.74, 9.14], [-3.65, 9.92, 8.86], [3.86, 6.9, 9.15], [0.24, 3.67, 9.19], [-1.58, 12.24, 11.29], [2.01, 5.51, 11.27], [0.03, 0.05, 11.61], [-3.54, 10.64, 11.68], [1.61, 2.0, 11.97], [-1.99, 8.71, 11.97], [0.04, 6.72, 14.16], [3.6, 3.97, 14.16], [-3.68, 7.16, 14.16], [-0.12, 10.67, 14.16], [-1.95, 8.74, 16.39], [1.61, 1.95, 16.39], [3.56, 3.56, 16.68], [0.0, 0.0, 16.68], [1.95, 5.52, 16.98], [-1.61, 12.3, 16.98], [-0.04, 7.53, 19.2], [-3.6, 10.29, 19.2], [3.68, 7.1, 19.2], [0.12, 3.59, 19.2], [-1.61, 12.3, 21.42], [1.95, 5.52, 21.42], [0.0, 0.0, 21.72], [3.56, 3.56, 21.72], [1.61, 1.95, 22.01], [-1.95, 8.74, 22.01], [0.04, 6.72, 24.23], [3.6, 3.97, 24.23], [-3.68, 7.16, 24.23], [-0.12, 10.67, 24.23], [-1.86, 8.79, 26.45], [1.59, 1.91, 26.38], [-3.57, 10.62, 26.72], [7.09, 7.11, 26.77], [1.9, 5.46, 27.05], [-1.69, 12.33, 27.07], [0.15, 7.7, 29.4], [-3.82, 9.89, 29.24], [3.58, 7.3, 28.94], [0.12, 3.41, 28.92], [-1.09, 10.66, 31.88], [3.06, 5.5, 31.34], [-3.33, 10.31, 31.49], [-3.48, 3.91, 6.84], [-5.08, 5.38, 7.08], [-1.61, 5.0, 7.03], [-0.1, 0.61, 9.14], [3.47, 9.92, 8.86], [-3.26, 6.9, 9.15], [0.24, 10.8, 9.19], [-1.58, 5.11, 11.29], [-5.11, 5.51, 11.27], [0.03, 7.18, 11.61], [3.58, 10.64, 11.68], [1.61, 9.12, 11.97], [5.13, 8.71, 11.97], [0.04, 13.85, 14.16], [-3.51, 3.97, 14.16], [3.44, 7.16, 14.16], [-0.12, 3.54, 14.16], [5.17, 8.74, 16.39], [1.61, 9.08, 16.39], [3.56, 10.69, 16.68], [0.0, 7.13, 16.68], [-5.17, 5.52, 16.98], [-1.61, 5.17, 16.98], [-0.04, 0.41, 19.2], [3.51, 10.29, 19.2], [-3.44, 7.1, 19.2], [0.12, 10.72, 19.2], [-1.61, 5.17, 21.42], [-5.17, 5.52, 21.42], [0.0, 7.13, 21.72], [3.56, 10.69, 21.72], [1.61, 9.08, 22.01], [5.17, 8.74, 22.01], [0.04, 13.85, 24.23], [-3.51, 3.97, 24.23], [3.44, 7.16, 24.23], [-0.12, 3.54, 24.23], [5.22, 8.8, 26.48], [1.69, 9.06, 26.44], [-3.55, 3.62, 26.7], [0.03, 7.17, 26.78], [-5.18, 5.55, 27.07], [-1.63, 5.25, 27.03], [-0.29, 0.31, 29.43], [3.48, 10.34, 29.23], [-3.21, 6.79, 29.38], [0.22, 10.87, 29.1], [-1.25, 4.75, 31.3], [-5.0, 5.3, 31.6], [-3.29, 3.48, 31.73], [-6.94, 7.02, 44.45], [4.45, 8.46, 44.1], [5.15, 6.31, 42.61], [-0.53, 2.03, 42.69], [4.46, 8.45, 41.1], [-6.94, 7.02, 41.13], [-0.53, 2.03, 39.63], [5.16, 6.31, 39.62], [-6.92, 6.99, 38.09], [4.47, 8.46, 38.1], [5.12, 6.28, 36.62], [-0.47, 1.96, 36.6], [4.61, 8.41, 35.09], [0.17, 14.01, 35.07], [4.2, 8.72, 31.67], [5.28, 6.47, 33.43], [3.02, 5.59, 44.45], [0.18, 7.03, 44.1], [0.88, 4.89, 42.61], [2.32, 7.74, 42.69], [0.19, 7.03, 41.1], [3.02, 5.59, 41.13], [2.32, 7.74, 39.63], [0.89, 4.88, 39.62], [2.7, 5.52, 37.82], [0.17, 7.04, 38.16], [1.49, 3.28, 35.36], [2.39, 7.83, 36.55], [0.39, 6.31, 35.71], [3.12, 5.55, 34.97], [2.29, 7.72, 33.8], [0.86, 5.21, 33.54], [1.6, 9.87, 44.45], [-1.25, 11.31, 44.1], [-0.55, 9.16, 42.61], [0.89, 12.01, 42.69], [-1.24, 11.3, 41.1], [1.6, 9.87, 41.13], [0.9, 12.01, 39.63], [-0.53, 9.16, 39.62], [1.59, 9.86, 38.1], [-1.23, 11.25, 38.12], [-0.47, 9.01, 36.38], [0.81, 11.93, 36.65], [-1.23, 11.39, 35.02], [1.53, 9.95, 34.87], [-4.43, 5.5, 35.1], [-0.31, 8.13, 33.53], [-2.67, 8.44, 44.45], [1.6, 2.76, 44.1], [-4.82, 7.74, 42.61], [-3.38, 10.59, 42.69], [1.61, 2.75, 41.1], [-2.67, 8.45, 41.13], [-3.37, 10.59, 39.63], [-4.8, 7.74, 39.62], [-2.65, 8.48, 38.09], [1.61, 2.79, 38.09], [-4.83, 7.84, 36.52], [-3.28, 10.59, 36.57], [-0.23, 1.85, 33.45], [-2.71, 8.58, 34.98], [2.55, 2.99, 32.79], [-4.86, 7.72, 33.77], [-1.25, 4.16, 44.45], [-4.09, 5.61, 44.1], [-3.39, 3.46, 42.61], [-1.95, 6.31, 42.69], [-4.08, 5.6, 41.1], [-1.25, 4.17, 41.13], [-1.95, 6.31, 39.63], [-3.38, 3.46, 39.62], [-0.96, 4.27, 37.86], [-4.13, 5.6, 38.1], [-3.35, 3.46, 36.58], [-2.1, 6.34, 36.59], [-2.2, 6.32, 33.94], [-1.12, 4.13, 35.01], [-3.14, 8.32, 31.75], [-3.29, 3.42, 33.68]], "largest_force_eV_per_A": 0.054}, "notes_on_the_results": {"warnings": ["Alone, the slab of Sr₃GeO has states deep in its gap, as a face that isn't fully reconstructed does. Its bare levels, the dipole and the work may therefore be far from a real surface's, and so may the line-up where the crystals hardly bond.", "The Fermi level has reached r²SCAN's own valence band, whose carriers hold it back, so the barriers are less sure. The edges are read just behind the relaxed atoms.", "A negative barrier's size isn't reliable, since the edges were corrected after the charge had settled, and the k-mesh misses the band's extremum. It means that there is little or no barrier, and that the other is about the gap.", "The joined cell has rearranged, moving an atom of Sr in Sr₃GeO by 1.8 Å and an atom of Li in LiGa by 3.2 Å, and another search could end elsewhere.", "Alone, the slab of Sr₃GeO has rearranged, moving an atom of Sr by 2.8 Å. Its bare levels are that slab's, and the work is measured against it.", "In the joined cell, through much of the slab of LiGa, some distances between neighbours have changed by about 0.4 Å beyond any strain, so it may no longer have the structure that is named."]}, "run_times": ["structure search with the learned potential PET-MAD and D3 (180 atoms): 568 s on 16 vCPUs (AMD EPYC).", "r²SCAN+rVV10 potentials and edges of a bulk crystal in our DFT code (20 atoms): 9 s on 16 vCPUs (AMD EPYC).", "HSE06 band edges of a bulk crystal in our DFT code (20 atoms): 9 s on 60 vCPUs (AMD EPYC).", "r²SCAN+rVV10 relaxation of a slab in our DFT code, 3 runs (80 to 180 atoms): 73 to 492 s each on 16 vCPUs (AMD EPYC).", "r²SCAN+rVV10 single point of a slab in our DFT code (180 atoms): 506 s on 60 vCPUs (Intel Xeon).", "r²SCAN+rVV10 single point of a slab in our DFT code (100 atoms): 1,095 s on 16 vCPUs (AMD EPYC).", "r²SCAN+rVV10 single point of a slab in our DFT code (80 atoms): 76 s on 16 vCPUs (AMD EPYC)."]}